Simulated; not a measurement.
{"formula": "Sr4Y3F17", "space_group": "P1", "property": "Bader charges", "method": {"name": "r²SCAN, with Bader's analysis of the density", "program": "our DFT code", "known_error": "In our tests on over 100 crystals, our DFT code's and VASP's mean charges of an element differed by 0.01 e in the median, and by about 0.3 e at most, in perchlorates, where our DFT code's match a calculation with all the electrons."}, "notes": ["A Bader charge is not an oxidation state: in a salt it's usually smaller, and in an alloy it also counts how the atoms share the space.", "Our own script averages the atoms' charges, and gives any maximum of the density on a bond between two like atoms of a non-metal or metalloid to those atoms.", "The remaining notes are on the crystal's structure and ground state.", "The gap of a halide in r²SCAN is typically 25 to 35% too narrow, by our tests."], "values": {"mean_charges_e": {"Sr": 1.74, "Y": 2.41, "F": -0.83}, "mean_basin_volumes_Å3": {"Sr": 16.0, "Y": 11.4, "F": 13.3}}, "structure": {"cell": {"a": 8.978, "b": 8.976, "c": 9.016, "alpha": 73.23, "beta": 72.82, "gamma": 73.05}, "sites": [["Sr", "1a", 0, 0, 0], ["Sr", "1a", 0.0421, 0.6352, 0.7751], ["Sr", "1a", 0.1974, 0.9481, 0.3508], ["Sr", "1a", 0.2472, 0.5878, 0.1515], ["Sr", "1a", 0.3493, 0.2048, 0.9389], ["Sr", "1a", 0.4107, 0.8445, 0.7319], ["Sr", "1a", 0.5708, 0.1627, 0.3035], ["Sr", "1a", 0.6096, 0.7957, 0.094], ["Y", "1a", 0.1482, 0.2884, 0.574], ["Y", "1a", 0.4803, 0.5147, 0.4988], ["Y", "1a", 0.6879, 0.4384, 0.883], ["Y", "1a", 0.7679, 0.0571, 0.6521], ["Y", "1a", 0.8336, 0.7247, 0.4271], ["Y", "1a", 0.9097, 0.3739, 0.2107], ["F", "1a", 0.0464, 0.818, 0.2578], ["F", "1a", 0.0543, 0.5539, 0.4942], ["F", "1a", 0.088, 0.1583, 0.1309], ["F", "1a", 0.1083, 0.3138, 0.3345], ["F", "1a", 0.1329, 0.4438, 0.0145], ["F", "1a", 0.1679, 0.7595, 0.9035], ["F", "1a", 0.2192, 0.1092, 0.7864], ["F", "1a", 0.267, 0.4113, 0.688], ["F", "1a", 0.2809, 0.7298, 0.5865], ["F", "1a", 0.2965, 0.9083, 0.0437], ["F", "1a", 0.3277, 0.07, 0.4939], ["F", "1a", 0.3522, 0.3875, 0.3921], ["F", "1a", 0.3783, 0.6889, 0.2955], ["F", "1a", 0.4411, 0.0403, 0.1788], ["F", "1a", 0.4712, 0.3531, 0.0613], ["F", "1a", 0.504, 0.5179, 0.7362], ["F", "1a", 0.5087, 0.6479, 0.9654], ["F", "1a", 0.5591, 0.2464, 0.5791], ["F", "1a", 0.5566, 0.979, 0.8313], ["F", "1a", 0.5845, 0.7324, 0.4179], ["F", "1a", 0.6387, 0.4515, 0.2693], ["F", "1a", 0.6549, 0.9412, 0.5279], ["F", "1a", 0.6966, 0.21, 0.8292], ["F", "1a", 0.7531, 0.6521, 0.6962], ["F", "1a", 0.7804, 0.4611, 0.4783], ["F", "1a", 0.7592, 0.9262, 0.2084], ["F", "1a", 0.795, 0.2515, 0.0802], ["F", "1a", 0.8162, 0.5517, 0.9931], ["F", "1a", 0.8422, 0.1568, 0.3865], ["F", "1a", 0.8519, 0.8825, 0.8693], ["F", "1a", 0.9158, 0.6215, 0.2082], ["F", "1a", 0.9506, 0.8528, 0.553], ["F", "1a", 0.9543, 0.3621, 0.7789], ["F", "1a", 1.0025, 0.1087, 0.626]], "relaxed_in": "r²SCAN", "starting_structure": "a guess, made by putting other elements into another crystal's structure, and relaxing or resizing it with learned potentials"}, "ground_state": {"method": "r²SCAN", "program": "our DFT code", "energy_above_hull_meV_per_atom": 0, "magnetic_order": "none"}, "run_times": {"this_property": ["Our DFT code, r²SCAN single point with Bader charges (48 atoms, 72 k-points): 69 s on 16 vCPUs (AMD EPYC)."]}}